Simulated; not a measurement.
{"formula": "Sr3TaP3O", "space_group": "Pnma", "property": "Bader charges", "method": {"name": "r²SCAN+rVV10, with Bader's analysis of the density", "program": "our DFT code", "known_error": "In our tests on over 100 crystals, our DFT code's and VASP's mean charges of an element differed by 0.01 e in the median, and by about 0.3 e at most, in perchlorates, where our DFT code's match a calculation with all the electrons."}, "notes": ["A Bader charge is not an oxidation state: in a salt it's usually smaller, and in an alloy it also counts how the atoms share the space.", "Our own script averages the atoms' charges, and gives any maximum of the density on a bond between two like atoms of a non-metal or metalloid to those atoms.", "The values leave out spin–orbit coupling.", "The remaining notes are on the crystal's structure and ground state.", "The gap in r²SCAN+rVV10 is typically 20 to 30% too narrow, by our tests."], "values": {"mean_charges_e": {"Sr": 1.49, "Ta": 1.85, "P": -1.67, "O": -1.33}, "mean_basin_volumes_Å3": {"Sr": 19.7, "Ta": 16.2, "P": 38.8, "O": 16.8}}, "structure": {"cell": {"a": 6.275, "b": 10.483, "c": 12.683}, "sites": [["Sr", "4c", 0.2332, 0.25, 0.1312], ["Sr", "8d", 0.2499, 0.542, 0.3707], ["Ta", "4c", 0.163, 0.25, 0.5497], ["P", "4c", 0.2384, 0.25, 0.3673], ["P", "8d", 0.2393, 0.55, 0.1231], ["O", "4c", 0.3641, 0.25, 0.9455]], "relaxed_in": "r²SCAN+rVV10", "starting_structure": "a guess, made by putting other elements into another crystal's structure, and relaxing or resizing it with learned potentials"}, "ground_state": {"method": "r²SCAN+rVV10", "program": "our DFT code", "energy_above_hull_meV_per_atom": 0, "magnetic_order": "none"}, "run_times": {"this_property": ["Our DFT code, r²SCAN+rVV10 single point with Bader charges (32 atoms, 54 k-points): 28 s on 16 vCPUs (AMD EPYC)."]}}